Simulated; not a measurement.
{"material": "P6₃/mmc Ti₂AlN(0001) on P6₃22 SrTa₄O₁₁(11-20)", "family": "metals on semiconductors and insulators", "design": {"substrate": "SrTa4O11", "film": "Ti2AlN", "fit": 1}, "method": "One abrupt interface between two stoichiometric slabs in vacuum, at 0 K, with the film strained to the substrate. Indices are on the axes of each space group's standard setting. Each crystal was relaxed beforehand in r²SCAN+rVV10 in VASP. The learned potential PET-MAD ranked its faces and endings, and with D3 chose the arrangement, and but for magnetic metals and some other magnets set the film's thinning and inner displacements and each slab's far face, which DFT holds as they are. r²SCAN+rVV10 in our DFT code (PAW, 480 eV, dipole correction) relaxed up to 6 Å on each side of the interface, and the same atoms of each slab alone, for up to three pairs of endings. The values are those of the pair with the highest work of separation less the cost of its two cuts, which is the potential's less what the bare slabs gain in DFT. Band edges are those of the unstrained bulk crystals in HSE06, plus any spin–orbit shift from r²SCAN in VASP, lined up by the atoms' potentials in each slab's middle, and followed to the interface along any field there.", "check_against_measurements": {"summary": "The barriers were compared with published measurements on 249 pairs, whatever face was measured and with a pair's two barriers related by its measured gap, and were 0.45 eV off for electrons and 0.53 for holes (root mean square), with the largest misses on wide gaps. Their differences between two substrates under one metal beat predicting none, though for electrons only narrowly without the gaps of over 5 eV, but those between two metals on one substrate didn't: they were 0.44 eV off against 0.38, though 70% of those measured at 0.2 eV or more had the right sign. The works were compared with those of 62 pairs, mostly from liquid drops on ceramics or glass and then raised by 28% (the median by which the solid metals' calculated surface energies exceed their liquids' measured surface tensions), and were 0.76 J/m² too high on average, most of all on nitrides, SiC and diamond, and their differences were worse than predicting none (1.04 against 0.54 J/m²). The dipole is unchecked. Where two metals' barriers were calculated to differ by 0.65 eV or more, the measured difference was typically a third of that, so a ranking of metals is the calculation's, and may not hold in real contacts. The 25 electron barriers that were calculated at 0.6 eV or less, with 1.5 eV or more for holes, were 0.5 eV too low on average. About a fifth of the library was added after this comparison: most of its magnets, ordered alloys and semimetals, every crystal of over 24 atoms, and those with Pr, Nd or a noble gas. Eleven electron barriers with those metals, seven of them Cr's, were then 0.77 eV off, or 0.43 without Cr on BN, which was 2.2 eV too low. Three more were stopped unfinished.", "properties": {"electron barrier": {"bar": "missed, with an error in a change of substrate of 0.63 eV, against a bar of 0.40 and 1.31 for predicting no change", "least_change_taken_as_resolved": "0.65 eV"}, "hole barrier": {"bar": "missed, with an error in a change of substrate of 0.80 eV, against a bar of 0.40 and 1.71 for predicting no change", "least_change_taken_as_resolved": "0.8 eV"}}, "failed": {"a barrier's change between two metals on one substrate": "an error of 0.44 eV, against a bar of 0.40 and 0.38 for predicting no change", "work of separation": "an error in a change of 1.04 J/m², against a bar of 0.45 and 0.54 for predicting no change"}}, "known_limit": "Against measurements of liquid metals on crystals with a gap, this method's works of separation did worse than predicting no change. They are those of ideal, clean faces, and can be many times the measured ones, above all on diamond, SiC and nitrides.", "warnings": ["Only those faces of SrTa₄O₁₁ that have small cells were tried, so it may have one of lower energy.", "Nothing tests how far the two crystals would react in time, or whether this interface could be grown. Other faces, endings or oxygen contents can give very different values."], "caution": "Some of these results are doubtful; see the notes after them.", "substrate": {"formula": "SrTa4O11", "space_group": "P6_322", "lattice_lengths_A": [6.243, 6.243, 12.349], "face": "(11-20)", "cells_in_the_ending": 1, "outer_planes_before_relaxing": "Ta₂O₂, O₆ at 0.6 Å, Ta₃O₂ at 1.2 Å, O₄ at 1.5 Å (the cut goes through a plane of Ta₃O₄, and leaves it partly filled, with Ta₂O₂)", "on_the_relaxed_bare_face": "each element's outermost atom lies at a depth of 0.0 Å for O, 1.2 Å for Ta and 1.6 Å for Sr", "hse06_gap_eV": 4.91, "r2scan_rvv10_gap_without_spin_orbit_coupling_eV": 4.09, "spin_orbit_coupling_included": true, "bare_ionisation_energy_eV": 8.98, "bare_electron_affinity_eV": 4.07}, "film": {"formula": "Ti2AlN", "space_group": "P6_3/mmc", "lattice_lengths_A": [2.975, 2.975, 13.605], "face": "(0001)", "cells_in_the_ending": 1, "outer_planes_before_relaxing": "Ti, N at 1.2 Å, Ti at 2.3 Å", "on_the_relaxed_bare_face": "each element's outermost atom lies at a depth of 0.0 Å for Ti, 1.1 Å for N and 4.4 Å for Al", "note": "The lattice lengths are the unstrained crystal's, and the bare levels the strained film's.", "bare_work_function_eV": 4.91}, "fit": "16 cells of Ti₂AlN(0001) on 1 of SrTa₄O₁₁(11-20), with [1-100] along [1-100], in 133.5 Å² and 320 atoms; the film is strained by +4.9% and +3.8% in the plane and −2.3% along its normal", "values": {"electron_barrier_eV": 0.64, "hole_barrier_eV": 4.27, "work_of_separation_J_per_m2": 2.56, "shortest_distance_across_A": 1.92, "interface_dipole_eV": 0.2}, "standard_errors": {}, "definitions": {"electron_barrier_eV": "The substrate's conduction edge less the Fermi level.", "hole_barrier_eV": "The Fermi level less the substrate's valence edge.", "work_of_separation_J_per_m2": "The energy to part the interface into two relaxed slabs, with the film still strained.", "shortest_distance_across_A": "The shortest distance between an atom of the substrate and one of the film.", "interface_dipole_eV": "How far joining raises the film's levels against the substrate's, from where a common vacuum level puts them."}, "search": ["the learned potential PET-MAD, with D3's dispersion, relaxed 48 placings of 6 pairs of endings, and has a work of separation of 2.87 J/m² for this one", "SrTa₄O₁₁ ends, before relaxing and in one cell of its face, in Ta₂O₂, O₆ at 0.6 Å, Ta₃O₂ at 1.2 Å, O₄ at 1.5 Å (the cut goes through a plane of Ta₃O₄, and leaves it partly filled, with Ta₂O₂)", "Ti₂AlN ends, before relaxing and in one cell of its face, in Ti, N at 1.2 Å, Ti at 2.3 Å"], "other_endings": ["in the same DFT with SrTa₄O₁₁ ending in O₃, Ta₃O₂ at 0.5 Å, O₄ at 0.9 Å, Sr₂Ta₂O₄ at 1.5 Å (the cut goes through a plane of O₆, and leaves it partly filled, with O₃), which ranks 0.12 J/m² behind: electron barrier 0.85 eV, hole barrier 4.06 eV, dipole +1.15 eV and work of separation 2.41 J/m², with a bare ionisation energy of 7.83 eV for SrTa₄O₁₁ and Ti–O nearest across (its joined cell's furthest atom, of O, moved 1.46 Å; less sure, for a field in a slab, states deep in a bare slab's gap, a rearranged joined cell and the start of a reaction or of mixing)", "in the same DFT with SrTa₄O₁₁ ending in TaO₄, Sr₂Ta₂O₄ at 0.9 Å, TaO₄ at 1.6 Å, Ta₂O₂ at 1.9 Å (the cut goes through a plane of Ta₃O₆, and leaves it partly filled, with TaO₄), which ranks 0.39 J/m² behind: electron barrier 0.77 eV, hole barrier 4.14 eV, dipole +2.21 eV and work of separation 2.16 J/m², with a bare ionisation energy of 6.84 eV for SrTa₄O₁₁ and Ti–O nearest across (its joined cell's furthest atom, of O, moved 1.83 Å; less sure, for a rearranged joined cell and the start of a reaction or of mixing)"], "bonding": "shortest distance across 1.92 Å (Ti–O, the film's atom first); contacts within 1.17 times their covalent radii and 0.7 Å of both atoms' shortest: Ti–O 14.2 per nm² at 1.92–2.53 Å, Ti–Ta 3.0 per nm² at 2.56–2.79 Å", "structure": {"cell_A": [[10.814, 0.0, 0.0], [0.0, 12.349, 0.0], [0.0, 0.0, 44.8]], "symbols": "Ta O O O O Sr Sr Ta Ta O O O O O O O O Ta O O Ta Ta O O O O O O Ta Ta O O Ta O O O O Sr Sr Ta Ta O O O O O O O O Ta O O Ta Ta O O O O O O Ta Ta O O Ta O O O O Sr Sr Ta Ta O O O O O O O O Ta O O Ta Ta O O O O O O Ta Ta O O Ta O O O O Sr Sr Ta Ta O O O O O O O O Ta O O Ta Ta O O O O O O Ta Ta O O Ta O O O O Sr Sr Ta Ta O O O O O O O O Ta O O Ta Ta O O O O O O Ta Ta O O Ta O O O O Sr Sr Ta Ta O O O O O O O O Ta O O Ta Ta O O O O O O Ta Ta O O Al Ti N Ti Al Ti N Ti Al Ti N Ti Al Ti N Ti Al Ti N Ti Al Ti N Ti Al Ti N Ti Al Ti N Ti Al Ti N Ti Al Ti N Ti Al Ti N Ti Al Ti N Ti Al Ti N Ti Al Ti N Ti Al Ti N Ti Al Ti N Ti Al Ti N Ti Al Ti N Ti Al Ti N Ti Al Ti N Ti Al Ti N Ti Al Ti N Ti Al Ti N Ti Al Ti N Ti Al Ti N Ti Al Ti N Ti Al Ti N Ti Al Ti N Ti Al Ti N Ti Al Ti N Ti Al Ti N Ti Al Ti N Ti", "substrate_atoms": 192, "positions_from_the_learned_potential_A": [[5.41, 12.35, 7.43], [1.62, 7.32, 6.94], [9.2, 5.03, 6.93], [4.67, 1.76, 6.84], [6.14, 10.58, 6.84], [7.54, 3.19, 7.7], [3.29, 9.16, 7.71], [7.03, 9.28, 8.05], [3.8, 3.06, 8.05], [7.13, 0.7, 7.78], [3.87, 6.57, 7.87], [6.95, 5.78, 7.87], [3.69, 11.66, 7.79], [5.59, 8.27, 8.51], [5.24, 4.07, 8.51], [9.34, 12.34, 8.76], [1.48, 0.02, 8.76], [5.41, 6.17, 8.9], [8.44, 8.07, 8.07], [2.39, 4.27, 8.08], [8.95, 5.95, 8.42], [1.87, 6.4, 8.42], [0.0, 6.17, 8.8], [2.05, 8.05, 9.43], [8.78, 4.3, 9.43], [3.45, 1.96, 9.46], [7.39, 10.38, 9.45], [5.42, 12.34, 9.36], [7.54, 0.16, 9.83], [3.27, 12.19, 9.83], [7.69, 2.01, 9.98], [3.12, 10.34, 9.98], [10.81, 12.35, 9.95], [6.64, 6.6, 10.33], [4.18, 5.75, 10.32], [10.46, 1.92, 10.34], [0.36, 10.42, 10.33], [1.77, 3.13, 11.02], [9.05, 9.22, 11.02], [1.77, 9.21, 11.02], [9.05, 3.14, 11.02], [1.82, 0.47, 11.01], [9.11, 6.58, 10.88], [1.71, 5.76, 10.87], [9.0, 11.87, 11.01], [0.33, 8.11, 11.65], [10.48, 4.24, 11.65], [4.07, 12.29, 11.69], [6.75, 0.06, 11.69], [0.01, 6.17, 11.85], [3.11, 8.07, 11.91], [7.71, 4.28, 11.91], [3.46, 6.13, 12.05], [7.38, 6.21, 12.05], [5.41, 6.17, 12.51], [7.41, 8.08, 12.51], [3.41, 4.27, 12.51], [8.81, 1.91, 12.55], [2.0, 10.44, 12.55], [10.81, 0.0, 12.55], [1.94, 0.0, 12.97], [8.88, 0.0, 12.97], [2.34, 1.91, 13.13], [8.48, 10.44, 13.13], [5.41, 0.0, 13.21], [1.33, 6.17, 13.32], [9.48, 6.17, 13.32], [5.07, 1.91, 13.47], [5.74, 10.44, 13.47], [7.21, 3.09, 14.09], [3.6, 9.26, 14.09], [7.21, 9.26, 14.09], [3.6, 3.09, 14.09], [7.21, 0.43, 14.09], [3.6, 6.6, 14.09], [7.21, 5.75, 14.09], [3.6, 11.92, 14.09], [5.74, 8.08, 14.71], [5.07, 4.27, 14.71], [9.48, 0.0, 14.86], [1.33, 0.0, 14.86], [5.41, 6.17, 14.98], [8.48, 8.08, 15.05], [2.34, 4.27, 15.05], [8.88, 6.17, 15.21], [1.94, 6.17, 15.21], [10.81, 6.17, 15.63], [2.0, 8.08, 15.64], [8.81, 4.27, 15.64], [3.41, 1.91, 15.67], [7.41, 10.44, 15.67], [5.41, 0.0, 15.67], [7.34, 0.0, 16.1], [3.47, 0.0, 16.1], [7.74, 1.91, 16.25], [3.07, 10.44, 16.25], [10.81, 0.0, 16.33], [6.74, 6.17, 16.44], [4.07, 6.17, 16.44], [10.48, 1.91, 16.6], [0.34, 10.44, 16.6], [1.8, 3.09, 17.21], [9.01, 9.26, 17.21], [1.8, 9.26, 17.21], [9.01, 3.09, 17.21], [1.8, 0.43, 17.21], [9.01, 6.6, 17.21], [1.8, 5.75, 17.21], [9.01, 11.92, 17.21], [0.34, 8.08, 17.83], [10.48, 4.27, 17.83], [4.07, 0.0, 17.98], [6.74, 0.0, 17.98], [10.81, 6.17, 18.1], [3.07, 8.08, 18.17], [7.74, 4.27, 18.17], [3.47, 6.17, 18.33], [7.34, 6.17, 18.33], [5.41, 6.17, 18.75], [7.41, 8.08, 18.76], [3.41, 4.27, 18.76], [8.81, 1.91, 18.79], [2.0, 10.44, 18.79], [10.81, 0.0, 18.8], [1.94, 0.0, 19.22], [8.88, 0.0, 19.22], [2.34, 1.91, 19.38], [8.48, 10.44, 19.38], [5.41, 0.0, 19.45], [1.33, 6.17, 19.57], [9.48, 6.17, 19.57], [5.07, 1.91, 19.72], [5.74, 10.44, 19.72], [7.24, 3.09, 20.35], [3.62, 9.28, 20.28], [7.21, 9.25, 20.32], [3.64, 3.12, 20.29], [7.15, 0.41, 20.42], [3.61, 6.62, 20.35], [7.25, 5.71, 20.34], [3.64, 12.01, 20.56], [5.75, 8.1, 20.95], [5.1, 4.27, 20.91], [9.38, 0.05, 21.14], [1.11, 12.02, 20.91], [5.45, 6.18, 21.2], [8.53, 8.08, 21.31], [2.33, 4.27, 21.33], [8.91, 6.2, 21.44], [1.94, 6.14, 21.44], [0.05, 6.27, 21.8], [2.3, 8.12, 22.08], [8.85, 4.26, 22.01], [3.64, 2.06, 21.99], [7.37, 10.37, 21.93], [5.58, 12.3, 22.35], [7.51, 12.27, 22.36], [3.79, 0.28, 22.63], [7.75, 1.88, 22.69], [3.18, 10.78, 23.36], [0.08, 12.17, 22.43], [6.91, 6.2, 22.64], [4.23, 6.17, 22.7], [10.39, 1.74, 22.94], [0.59, 10.31, 22.91], [1.89, 3.03, 23.52], [9.19, 9.13, 23.47], [1.99, 9.12, 23.66], [9.11, 3.05, 23.48], [1.78, 0.6, 23.07], [9.13, 6.62, 23.63], [1.88, 5.73, 23.57], [9.13, 11.52, 23.32], [0.55, 8.01, 24.22], [10.6, 4.19, 24.09], [3.84, 0.84, 24.52], [7.06, 12.28, 24.52], [0.08, 6.08, 24.46], [3.26, 7.94, 24.85], [7.98, 4.19, 24.83], [3.63, 5.96, 24.59], [7.44, 6.05, 24.59], [5.55, 5.7, 24.94], [7.02, 7.75, 25.67], [3.42, 4.1, 25.18], [9.24, 2.07, 25.36], [1.9, 10.11, 25.53], [0.1, 12.0, 25.0], [2.12, 12.03, 24.87], [8.98, 0.18, 25.04], [1.51, 1.54, 25.78], [9.55, 9.24, 25.92], [6.91, 7.65, 37.96], [5.99, 9.19, 35.77], [5.09, 7.65, 34.65], [6.89, 7.65, 33.54], [5.99, 9.2, 31.36], [6.89, 7.64, 29.18], [5.06, 7.68, 28.03], [6.14, 9.12, 26.98], [6.91, 10.73, 37.96], [5.99, 12.28, 35.77], [5.09, 10.74, 34.65], [6.89, 10.74, 33.54], [5.99, 12.28, 31.36], [6.85, 10.75, 29.15], [5.13, 10.72, 27.95], [6.44, 12.19, 26.49], [9.62, 9.19, 37.96], [8.7, 10.74, 35.77], [7.79, 9.2, 34.65], [9.59, 9.2, 33.54], [8.69, 10.74, 31.36], [9.6, 9.16, 29.22], [7.8, 9.17, 28.11], [8.79, 10.68, 27.08], [1.51, 7.65, 37.96], [0.59, 9.19, 35.77], [10.5, 7.65, 34.65], [1.48, 7.65, 33.54], [0.58, 9.2, 31.36], [1.48, 7.67, 29.2], [10.5, 7.65, 28.09], [0.53, 9.17, 26.93], [6.91, 1.47, 37.96], [5.99, 3.02, 35.77], [5.09, 1.48, 34.65], [6.89, 1.48, 33.54], [5.99, 3.02, 31.36], [6.82, 1.47, 29.14], [5.13, 1.46, 27.88], [6.04, 3.03, 27.01], [9.62, 12.28, 37.96], [8.7, 1.48, 35.77], [7.79, 12.28, 34.65], [9.59, 12.28, 33.54], [8.69, 1.48, 31.36], [9.63, 12.27, 29.26], [7.81, 12.26, 28.19], [8.71, 1.45, 27.24], [1.51, 10.73, 37.96], [0.59, 12.28, 35.77], [10.5, 10.74, 34.65], [1.48, 10.74, 33.54], [0.58, 12.28, 31.36], [1.49, 10.72, 29.19], [10.54, 10.72, 28.11], [0.51, 0.02, 27.02], [4.21, 9.19, 37.96], [3.29, 10.74, 35.77], [2.39, 9.2, 34.65], [4.19, 9.2, 33.54], [3.28, 10.74, 31.36], [4.18, 9.19, 29.12], [2.36, 9.16, 28.07], [3.21, 10.75, 27.06], [6.91, 4.56, 37.96], [5.99, 6.11, 35.77], [5.09, 4.56, 34.65], [6.89, 4.56, 33.54], [5.99, 6.11, 31.36], [6.86, 4.59, 29.14], [5.07, 4.56, 27.99], [5.94, 6.18, 26.92], [9.62, 3.02, 37.96], [8.7, 4.56, 35.77], [7.79, 3.02, 34.65], [9.59, 3.02, 33.54], [8.69, 4.57, 31.36], [9.56, 3.08, 29.17], [7.76, 3.1, 28.02], [8.65, 4.71, 26.87], [1.51, 1.47, 37.96], [0.59, 3.02, 35.77], [10.5, 1.48, 34.65], [1.48, 1.48, 33.54], [0.58, 3.02, 31.36], [1.53, 1.47, 29.22], [10.53, 1.52, 28.17], [0.66, 2.94, 27.02], [4.21, 12.28, 37.96], [3.29, 1.48, 35.77], [2.39, 12.28, 34.65], [4.19, 12.28, 33.54], [3.28, 1.48, 31.36], [4.29, 12.3, 29.08], [2.39, 12.28, 28.15], [3.26, 1.27, 26.8], [9.62, 6.1, 37.96], [8.7, 7.65, 35.77], [7.79, 6.11, 34.65], [9.59, 6.11, 33.54], [8.69, 7.65, 31.36], [9.57, 6.11, 29.2], [7.78, 6.13, 28.1], [8.75, 7.66, 26.91], [1.51, 4.56, 37.96], [0.59, 6.11, 35.77], [10.5, 4.56, 34.65], [1.48, 4.56, 33.54], [0.58, 6.11, 31.36], [1.46, 4.55, 29.21], [10.47, 4.56, 28.05], [0.59, 6.08, 27.1], [4.21, 3.02, 37.96], [3.29, 4.56, 35.77], [2.39, 3.02, 34.65], [4.19, 3.02, 33.54], [3.28, 4.57, 31.36], [4.17, 2.99, 29.09], [2.38, 2.98, 28.04], [3.22, 4.62, 27.03], [4.21, 6.1, 37.96], [3.29, 7.65, 35.77], [2.39, 6.11, 34.65], [4.19, 6.11, 33.54], [3.28, 7.65, 31.36], [4.21, 6.11, 29.17], [2.38, 6.12, 28.18], [3.22, 7.56, 26.9]], "relaxed_positions_A": [[5.41, 12.35, 7.43], [1.62, 7.32, 6.94], [9.2, 5.03, 6.93], [4.67, 1.76, 6.84], [6.14, 10.58, 6.84], [7.54, 3.19, 7.7], [3.29, 9.16, 7.71], [7.03, 9.28, 8.05], [3.8, 3.06, 8.05], [7.13, 0.7, 7.78], [3.87, 6.57, 7.87], [6.95, 5.78, 7.87], [3.69, 11.66, 7.79], [5.59, 8.27, 8.51], [5.24, 4.07, 8.51], [9.34, 12.34, 8.76], [1.48, 0.02, 8.76], [5.41, 6.17, 8.9], [8.44, 8.07, 8.07], [2.39, 4.27, 8.08], [8.95, 5.95, 8.42], [1.87, 6.4, 8.42], [0.0, 6.17, 8.8], [2.05, 8.05, 9.43], [8.78, 4.3, 9.43], [3.45, 1.96, 9.46], [7.39, 10.38, 9.45], [5.42, 12.34, 9.36], [7.54, 0.16, 9.83], [3.27, 12.19, 9.83], [7.69, 2.01, 9.98], [3.12, 10.34, 9.98], [10.81, 12.35, 9.95], [6.64, 6.6, 10.33], [4.18, 5.75, 10.32], [10.46, 1.92, 10.34], [0.36, 10.42, 10.33], [1.77, 3.13, 11.02], [9.05, 9.22, 11.02], [1.77, 9.21, 11.02], [9.05, 3.14, 11.02], [1.82, 0.47, 11.01], [9.11, 6.58, 10.88], [1.71, 5.76, 10.87], [9.0, 11.87, 11.01], [0.33, 8.11, 11.65], [10.48, 4.24, 11.65], [4.07, 12.29, 11.69], [6.75, 0.06, 11.69], [0.01, 6.17, 11.85], [3.11, 8.07, 11.91], [7.71, 4.28, 11.91], [3.46, 6.13, 12.05], [7.38, 6.21, 12.05], [5.41, 6.17, 12.51], [7.41, 8.08, 12.51], [3.41, 4.27, 12.51], [8.81, 1.91, 12.55], [2.0, 10.44, 12.55], [10.81, 0.0, 12.55], [1.94, 0.0, 12.97], [8.88, 0.0, 12.97], [2.34, 1.91, 13.13], [8.48, 10.44, 13.13], [5.41, 0.0, 13.21], [1.33, 6.17, 13.32], [9.48, 6.17, 13.32], [5.07, 1.91, 13.47], [5.74, 10.44, 13.47], [7.21, 3.09, 14.09], [3.6, 9.26, 14.09], [7.21, 9.26, 14.09], [3.6, 3.09, 14.09], [7.21, 0.43, 14.09], [3.6, 6.6, 14.09], [7.21, 5.75, 14.09], [3.6, 11.92, 14.09], [5.74, 8.08, 14.71], [5.07, 4.27, 14.71], [9.48, 0.0, 14.86], [1.33, 0.0, 14.86], [5.41, 6.17, 14.98], [8.48, 8.08, 15.05], [2.34, 4.27, 15.05], [8.88, 6.17, 15.21], [1.94, 6.17, 15.21], [10.81, 6.17, 15.63], [2.0, 8.08, 15.64], [8.81, 4.27, 15.64], [3.41, 1.91, 15.67], [7.41, 10.44, 15.67], [5.41, 0.0, 15.67], [7.34, 0.0, 16.1], [3.47, 0.0, 16.1], [7.74, 1.91, 16.25], [3.07, 10.44, 16.25], [10.81, 0.0, 16.33], [6.74, 6.17, 16.44], [4.07, 6.17, 16.44], [10.48, 1.91, 16.6], [0.34, 10.44, 16.6], [1.8, 3.09, 17.21], [9.01, 9.26, 17.21], [1.8, 9.26, 17.21], [9.01, 3.09, 17.21], [1.8, 0.43, 17.21], [9.01, 6.6, 17.21], [1.8, 5.75, 17.21], [9.01, 11.92, 17.21], [0.34, 8.08, 17.83], [10.48, 4.27, 17.83], [4.07, 0.0, 17.98], [6.74, 0.0, 17.98], [10.81, 6.17, 18.1], [3.07, 8.08, 18.17], [7.74, 4.27, 18.17], [3.47, 6.17, 18.33], [7.34, 6.17, 18.33], [5.41, 6.17, 18.75], [7.41, 8.08, 18.76], [3.41, 4.27, 18.76], [8.81, 1.91, 18.79], [2.0, 10.44, 18.79], [10.81, 0.0, 18.8], [1.94, 0.0, 19.22], [8.88, 0.0, 19.22], [2.34, 1.91, 19.38], [8.48, 10.44, 19.38], [5.41, 0.0, 19.45], [1.33, 6.17, 19.57], [9.48, 6.17, 19.57], [5.07, 1.91, 19.72], [5.74, 10.44, 19.72], [7.24, 3.08, 20.38], [3.6, 9.31, 20.35], [7.22, 9.26, 20.36], [3.64, 3.11, 20.32], [7.17, 0.41, 20.38], [3.6, 6.62, 20.33], [7.25, 5.71, 20.32], [3.63, 12.01, 20.49], [5.74, 8.1, 20.94], [5.09, 4.28, 20.9], [9.39, 0.06, 21.13], [1.12, 12.03, 20.9], [5.46, 6.19, 21.19], [8.5, 8.06, 21.32], [2.34, 4.29, 21.34], [8.9, 6.17, 21.47], [1.95, 6.17, 21.46], [0.04, 6.27, 21.78], [2.27, 8.08, 22.09], [8.82, 4.27, 22.03], [3.6, 2.05, 21.96], [7.37, 10.38, 21.92], [5.57, 12.28, 22.24], [7.5, 12.32, 22.38], [3.78, 0.27, 22.66], [7.71, 1.91, 22.6], [3.17, 10.73, 23.25], [0.08, 12.14, 22.45], [6.9, 6.18, 22.62], [4.2, 6.21, 22.65], [10.38, 1.72, 22.95], [0.55, 10.29, 22.85], [1.88, 3.03, 23.54], [9.17, 9.13, 23.47], [1.99, 9.14, 23.68], [9.11, 3.02, 23.53], [1.78, 0.6, 23.07], [9.13, 6.6, 23.61], [1.87, 5.72, 23.54], [9.1, 11.52, 23.3], [0.52, 8.02, 24.21], [10.57, 4.21, 24.01], [3.91, 0.9, 24.48], [7.05, 12.33, 24.45], [0.11, 6.1, 24.44], [3.21, 7.93, 24.82], [7.98, 4.18, 24.84], [3.63, 5.97, 24.55], [7.43, 6.04, 24.6], [5.54, 5.7, 24.91], [6.99, 7.7, 25.66], [3.45, 4.15, 25.15], [9.36, 2.14, 25.44], [1.87, 10.11, 25.52], [0.11, 12.0, 24.89], [2.19, 12.05, 24.87], [8.99, 0.2, 25.01], [1.53, 1.52, 25.77], [9.52, 9.18, 25.89], [6.88, 7.59, 37.98], [5.96, 9.14, 35.79], [5.05, 7.6, 34.66], [6.86, 7.6, 33.56], [5.95, 9.14, 31.38], [6.85, 7.58, 29.18], [5.04, 7.62, 28.02], [6.06, 9.09, 26.94], [6.88, 10.68, 37.98], [5.96, 12.23, 35.79], [5.05, 10.68, 34.66], [6.86, 10.68, 33.56], [5.95, 12.23, 31.38], [6.83, 10.7, 29.12], [5.09, 10.68, 27.95], [6.44, 12.18, 26.41], [9.58, 9.14, 37.98], [8.66, 10.68, 35.79], [7.76, 9.14, 34.66], [9.56, 9.14, 33.56], [8.66, 10.69, 31.38], [9.56, 9.12, 29.21], [7.74, 9.13, 28.08], [8.76, 10.67, 27.02], [1.47, 7.59, 37.98], [0.55, 9.14, 35.79], [10.46, 7.6, 34.66], [1.45, 7.6, 33.56], [0.55, 9.14, 31.38], [1.45, 7.61, 29.19], [10.46, 7.6, 28.09], [0.49, 9.08, 26.88], [6.88, 1.42, 37.98], [5.96, 2.96, 35.79], [5.05, 1.42, 34.66], [6.86, 1.42, 33.56], [5.95, 2.97, 31.38], [6.78, 1.41, 29.15], [5.1, 1.42, 27.87], [6.02, 2.97, 26.99], [9.58, 12.22, 37.98], [8.66, 1.42, 35.79], [7.76, 12.23, 34.66], [9.56, 12.23, 33.56], [8.66, 1.42, 31.38], [9.6, 12.21, 29.25], [7.79, 12.22, 28.15], [8.69, 1.45, 27.23], [1.47, 10.68, 37.98], [0.55, 12.23, 35.79], [10.46, 10.68, 34.66], [1.45, 10.68, 33.56], [0.55, 12.23, 31.38], [1.46, 10.67, 29.17], [10.52, 10.65, 28.05], [0.49, -0.05, 26.96], [4.17, 9.14, 37.98], [3.25, 10.68, 35.79], [2.35, 9.14, 34.66], [4.15, 9.14, 33.56], [3.25, 10.69, 31.38], [4.16, 9.11, 29.15], [2.34, 9.1, 28.07], [3.24, 10.66, 27.06], [6.88, 4.51, 37.98], [5.96, 6.05, 35.79], [5.05, 4.51, 34.66], [6.86, 4.51, 33.56], [5.95, 6.05, 31.38], [6.82, 4.54, 29.16], [5.02, 4.51, 27.97], [5.87, 6.12, 26.88], [9.58, 2.96, 37.98], [8.66, 4.51, 35.79], [7.76, 2.97, 34.66], [9.56, 2.97, 33.56], [8.66, 4.51, 31.38], [9.54, 3.04, 29.19], [7.72, 3.05, 28.03], [8.58, 4.66, 26.85], [1.47, 1.42, 37.98], [0.55, 2.96, 35.79], [10.46, 1.42, 34.66], [1.45, 1.42, 33.56], [0.55, 2.97, 31.38], [1.5, 1.41, 29.21], [10.52, 1.44, 28.15], [0.59, 2.89, 26.98], [4.17, 12.22, 37.98], [3.25, 1.42, 35.79], [2.35, 12.23, 34.66], [4.15, 12.23, 33.56], [3.25, 1.42, 31.38], [4.29, 12.24, 29.07], [2.38, 12.21, 28.13], [3.24, 1.29, 26.88], [9.58, 6.05, 37.98], [8.66, 7.59, 35.79], [7.76, 6.05, 34.66], [9.56, 6.05, 33.56], [8.66, 7.6, 31.38], [9.53, 6.06, 29.2], [7.73, 6.08, 28.08], [8.71, 7.65, 26.91], [1.47, 4.51, 37.98], [0.55, 6.05, 35.79], [10.46, 4.51, 34.66], [1.45, 4.51, 33.56], [0.55, 6.05, 31.38], [1.43, 4.49, 29.21], [10.41, 4.5, 28.03], [0.55, 6.01, 27.1], [4.17, 2.96, 37.98], [3.25, 4.51, 35.79], [2.35, 2.97, 34.66], [4.15, 2.97, 33.56], [3.25, 4.51, 31.38], [4.13, 2.96, 29.11], [2.36, 2.93, 28.03], [3.14, 4.57, 26.99], [4.17, 6.05, 37.98], [3.25, 7.59, 35.79], [2.35, 6.05, 34.66], [4.15, 6.05, 33.56], [3.25, 7.6, 31.38], [4.18, 6.05, 29.17], [2.36, 6.07, 28.16], [3.18, 7.55, 26.9]], "largest_force_eV_per_A": 0.053}, "notes_on_the_results": {"warnings": ["SrTa₄O₁₁'s bare levels, and so the dipole, are those of its partly filled plane, and may be far from a real surface's. So may the line-up, where the crystals hardly bond.", "The joined cell has rearranged, moving an atom of O in SrTa₄O₁₁ by 1.7 Å, and another search could end elsewhere.", "The crystals have begun to react or mix, and the values include that. These atoms have lost at least half of their shortest bonds to their own crystal, and are bonded to the other: 1 O of SrTa₄O₁₁ (from Ta to Ti).", "Alone, the slab of SrTa₄O₁₁ has rearranged, moving an atom of Sr by 1.2 Å. Its bare levels are that slab's, and the work is measured against it."]}, "run_times": ["structure search with the learned potential PET-MAD and D3 (320 atoms): 1,372 s on 16 vCPUs (AMD EPYC).", "r²SCAN+rVV10 potentials and edges of a bulk crystal in our DFT code (32 atoms): 9 s on 16 vCPUs (AMD EPYC).", "HSE06 band edges of a bulk crystal in our DFT code (32 atoms): 24 s on 60 vCPUs (AMD EPYC).", "r²SCAN+rVV10 relaxation of a slab in our DFT code, 8 runs (128 to 320 atoms): 211 to 3,888 s each on 16 vCPUs (AMD EPYC, Intel Xeon).", "r²SCAN+rVV10 single point of a slab in our DFT code, 3 runs (320 atoms): 272 to 479 s each on 60 vCPUs (Intel Xeon).", "r²SCAN+rVV10 single point of a slab in our DFT code, 4 runs (128 to 192 atoms): 184 to 415 s each on 16 vCPUs (Intel Xeon)."]}